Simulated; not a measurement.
{"series": "Covers on the 0.68 nm (110) film of WSi2 (C11b)", "what_changes": "the element on its upper face, at 5.6 atoms per nm²", "about": "These values are gathered from the members' own records, and the series may have further members that aren't given here. A pair of members is compared in the methods that have both. The methods disagree on it if two put it in opposite orders, each by more than any stated margin, and it's otherwise too close to tell if one is within that margin. Signs are counted likewise. A percentage is null where the mean size is within the margin. Agreement between methods doesn't show that they're right.", "quantities": [{"quantity": "the change in the ballistic conductance along [1-1-1], in % of the bare film's", "methods_and_checks": [{"for": ["Cl", "F"], "about": "Plane-wave DFT in VASP, for perfect, free-standing cuts through the crystal, relaxed in r²SCAN, and scaled to each other method's lattice. The cover has one atom in each repeat of the bare film, or 5.6 per nm². It's perfectly ordered, so it changes the bands but scatters nothing. Its atoms lie 4.5 Å apart, in rows that are 3.9 Å apart and run at 0° to [1-1-1] and 60° to [1-10]. Sizes are nominal. The ballistic conductance counts the open channels at 300 K, and isn't a resistivity. It hasn't been checked against measurements."}, {"for": ["H", "N", "O"], "about": "Plane-wave DFT in VASP, for perfect, free-standing cuts through the crystal, relaxed in r²SCAN, and scaled to each other method's lattice. The cover has one atom in each repeat of the bare film, or 5.6 per nm². It's perfectly ordered, so it changes the bands but scatters nothing. Its atoms lie 4.5 Å apart, in rows that are 3.9 Å apart and run at 0° to [1-1-1] and 60° to [1-10]. PBEsol+SOC has spin–orbit coupling. Sizes are nominal. The ballistic conductance counts the open channels at 300 K, and isn't a resistivity. It hasn't been checked against measurements."}], "members": [{"member": "Cl", "note": "It has moments in r²SCAN, unlike the bulk in these runs. r²SCAN tends to overestimate a metal's moments, so they may be too large or spurious.", "r²SCAN": -41.0, "PBEsol": -22.0, "RPBE": -33.0}, {"member": "F", "note": "It has moments in r²SCAN, unlike the bulk in these runs. r²SCAN tends to overestimate a metal's moments, so they may be too large or spurious.", "r²SCAN": -42.0, "PBEsol": -28.0, "RPBE": -36.0}, {"member": "H", "r²SCAN": -20.0, "PBEsol": -20.0, "RPBE": -21.0, "PBEsol+SOC": -17.0}, {"member": "N", "r²SCAN": -12.0, "PBEsol": -10.0, "RPBE": -14.0, "PBEsol+SOC": -14.0}, {"member": "O", "r²SCAN": -18.0, "PBEsol": -17.0, "RPBE": -18.0, "PBEsol+SOC": -19.0}], "agreement": {"margin": 3.0, "all methods": {"on_each_member's_sign": {"agree": 5, "disagree": 0}, "on_each_pair's_order": {"agree": 6, "disagree": 0, "too_close_to_tell": 4}}, "PBEsol against r²SCAN": {"on_each_member's_sign": {"agree": 5, "disagree": 0}, "on_each_pair's_order": {"agree": 7, "disagree": 0, "too_close_to_tell": 3}, "mean_difference": 7.2, "mean_absolute_difference_as_percent_of_the_mean_size": 27.1, "mean_absolute_difference_in_changes_between_members_as_percent_of_their_mean_size": 61.4}, "RPBE against r²SCAN": {"on_each_member's_sign": {"agree": 5, "disagree": 0}, "on_each_pair's_order": {"agree": 8, "disagree": 0, "too_close_to_tell": 2}, "mean_difference": 2.2, "mean_absolute_difference_as_percent_of_the_mean_size": 12.8, "mean_absolute_difference_in_changes_between_members_as_percent_of_their_mean_size": 32.5}, "PBEsol+SOC against r²SCAN": {"on_each_member's_sign": {"agree": 3, "disagree": 0}, "on_each_pair's_order": {"agree": 1, "disagree": 0, "too_close_to_tell": 2}, "mean_difference": 0.0, "mean_absolute_difference_as_percent_of_the_mean_size": 12.0, "mean_absolute_difference_in_changes_between_members_as_percent_of_their_mean_size": 62.5}}}, {"quantity": "the change in the ballistic conductance along [1-10], in % of the bare film's", "methods_and_checks": [{"for": ["Cl", "F"], "about": "Plane-wave DFT in VASP, for perfect, free-standing cuts through the crystal, relaxed in r²SCAN, and scaled to each other method's lattice. The cover has one atom in each repeat of the bare film, or 5.6 per nm². It's perfectly ordered, so it changes the bands but scatters nothing. Its atoms lie 4.5 Å apart, in rows that are 3.9 Å apart and run at 0° to [1-1-1] and 60° to [1-10]. Sizes are nominal. The ballistic conductance counts the open channels at 300 K, and isn't a resistivity. It hasn't been checked against measurements."}, {"for": ["H", "N", "O"], "about": "Plane-wave DFT in VASP, for perfect, free-standing cuts through the crystal, relaxed in r²SCAN, and scaled to each other method's lattice. The cover has one atom in each repeat of the bare film, or 5.6 per nm². It's perfectly ordered, so it changes the bands but scatters nothing. Its atoms lie 4.5 Å apart, in rows that are 3.9 Å apart and run at 0° to [1-1-1] and 60° to [1-10]. PBEsol+SOC has spin–orbit coupling. Sizes are nominal. The ballistic conductance counts the open channels at 300 K, and isn't a resistivity. It hasn't been checked against measurements."}], "members": [{"member": "Cl", "note": "It has moments in r²SCAN, unlike the bulk in these runs. r²SCAN tends to overestimate a metal's moments, so they may be too large or spurious.", "r²SCAN": -35.0, "PBEsol": -26.0, "RPBE": -33.0}, {"member": "F", "note": "It has moments in r²SCAN, unlike the bulk in these runs. r²SCAN tends to overestimate a metal's moments, so they may be too large or spurious.", "r²SCAN": -34.0, "PBEsol": -28.0, "RPBE": -34.0}, {"member": "H", "r²SCAN": -48.0, "PBEsol": -46.0, "RPBE": -48.0, "PBEsol+SOC": -40.0}, {"member": "N", "r²SCAN": -16.0, "PBEsol": -16.0, "RPBE": -21.0, "PBEsol+SOC": -16.0}, {"member": "O", "r²SCAN": -13.0, "PBEsol": -15.0, "RPBE": -17.0, "PBEsol+SOC": -11.0}], "agreement": {"margin": 3.0, "all methods": {"on_each_member's_sign": {"agree": 5, "disagree": 0}, "on_each_pair's_order": {"agree": 8, "disagree": 0, "too_close_to_tell": 2}}, "PBEsol against r²SCAN": {"on_each_member's_sign": {"agree": 5, "disagree": 0}, "on_each_pair's_order": {"agree": 8, "disagree": 0, "too_close_to_tell": 2}, "mean_difference": 3.0, "mean_absolute_difference_as_percent_of_the_mean_size": 13.0, "mean_absolute_difference_in_changes_between_members_as_percent_of_their_mean_size": 31.5}, "RPBE against r²SCAN": {"on_each_member's_sign": {"agree": 5, "disagree": 0}, "on_each_pair's_order": {"agree": 8, "disagree": 0, "too_close_to_tell": 2}, "mean_difference": -1.4, "mean_absolute_difference_as_percent_of_the_mean_size": 7.5, "mean_absolute_difference_in_changes_between_members_as_percent_of_their_mean_size": 20.2}, "PBEsol+SOC against r²SCAN": {"on_each_member's_sign": {"agree": 3, "disagree": 0}, "on_each_pair's_order": {"agree": 2, "disagree": 0, "too_close_to_tell": 1}, "mean_difference": 3.33, "mean_absolute_difference_as_percent_of_the_mean_size": 13.0, "mean_absolute_difference_in_changes_between_members_as_percent_of_their_mean_size": 22.9}}}]}